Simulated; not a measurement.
{"formula": "RaSr3Ti4O12", "space_group": "P4/mmm", "property": "orbital make-up of the electronic states", "method": {"name": "r²SCAN, with Löwdin's projections of the states", "program": "our DFT code", "known_error": "In our tests on 61 crystals, our DFT code and VASP agreed within 0.05 eV on a centre and 1 point on a share nine times in ten, but another choice of orbitals often changes a share by 10 to 60% of itself, and typically moves a centre by 0.1 eV, or by 0.3 for an early metal's d and 0.7 for a metal's p."}, "notes": ["Our DFT code projects the states on free atoms' orbitals, made orthogonal by Löwdin's method, and our own script averages over energy, so counts and shares are approximate.", "A shell's centre is the mean energy of the middle 80% of its filled states, over all its element's atoms, and its marks are the means around their 10% and 90% points. Its count includes its share of the bonds, so a formally empty shell has one too.", "What a shell has below the lowest energy that is counted, as in the 2s bands of N, O and F, is left out, so its count can be short.", "Energies are from the valence-band top, and states are counted down to −12 eV. A shell may have gaps between its marks, so its centre is a mean and needn't be a level. Weight in a distant band can pull a mark far out, and the centre too.", "The shares of the highest filled and the lowest empty state are means over any states that are degenerate with them. Those within 0.3 eV can differ, since a flatter band nearby can outweigh that state.", "The rest of the states lies in shells that aren't named, such as most elements' outer s, or in no orbital, as between the atoms. Most metals' empty p shells aren't projected on, so their neighbours' counts and shares take in part of that weight.", "The empty d shells of Ra and Sr are projected on for the shares, and not for the counts.", "The d shells of Ra and Sr are wide enough to take in part of the neighbours' states, so their weight in the filled states can be too high.", "The values leave out spin–orbit coupling.", "The remaining notes are on the crystal's structure and ground state.", "Nearly all the compounds of Ra from which the hull is built are copies of like elements' compounds, so a missing competing phase is likelier than usual.", "The gap in r²SCAN is typically 20 to 30% too narrow, by our tests."], "values": {"filled_shells": {"Ti 3d": {"electrons_per_atom": 2.0, "centre_eV": -3.24, "lower_mark_eV": -4.3, "upper_mark_eV": -1.6}, "O 2p": {"electrons_per_atom": 5.1, "centre_eV": -2.19, "lower_mark_eV": -4.0, "upper_mark_eV": -0.6}}, "shares_within_0.3_eV_of_the_valence_band_top_percent": {"O 2p": 97, "Sr 4d": 1, "the rest": 2}, "shares_within_0.3_eV_of_the_conduction_band_bottom_percent": {"Ti 3d": 94, "O 2p": 3, "Sr 4d": 2, "Ra 6d": 1}, "shares_of_the_highest_filled_state_percent": {"O 2p": 99, "the rest": 1}, "shares_of_the_lowest_empty_state_percent": {"Ti 3d": 96, "Sr 4d": 3, "Ra 6d": 1}}, "structure": {"cell": {"a": 3.944, "c": 15.784}, "sites": [["Ra", "1a", 0, 0, 0], ["Sr", "1b", 0, 0, 0.5], ["Sr", "2g", 0, 0, 0.2539], ["Ti", "2h", 0.5, 0.5, 0.1315], ["Ti", "2h", 0.5, 0.5, 0.377], ["O", "1c", 0.5, 0.5, 0], ["O", "1d", 0.5, 0.5, 0.5], ["O", "2h", 0.5, 0.5, 0.2538], ["O", "4i", 0, 0.5, 0.1338], ["O", "4i", 0, 0.5, 0.3771]], "relaxed_in": "r²SCAN", "starting_structure": "a guess, made by putting other elements into another crystal's structure, with its cell estimated from like compounds, by learned potentials and a fit to DFT's volumes"}, "ground_state": {"method": "r²SCAN", "program": "our DFT code", "energy_above_hull_meV_per_atom": 11, "magnetic_order": "none"}, "run_times": {"this_property": ["Our DFT code, r²SCAN single point with density of states, 2 runs (20 atoms, 147 k-points, 784-point k-mesh for the density of states): 21 to 24 s each on 16 vCPUs.", "Of these, the runs added for the analysis of the shells (methods run: r²SCAN) used 6.4 vCPU-minutes.", "Of these, the runs added for the analysis of the band edges (methods run: r²SCAN) used 5.6 vCPU-minutes.", "A calculation may also rest on runs that weren't added for it."]}}